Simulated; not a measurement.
{"material": "Imm2 SrSi₆N₈(100) on Pmn2₁ Ag₃PS₄(100)", "family": "junctions of semiconductors and insulators", "design": {"substrate": "Ag3PS4", "film": "SrSi6N8", "fit": 1}, "method": "One abrupt interface between two stoichiometric slabs in vacuum, at 0 K, with the film strained to the substrate. Indices are on the axes of each space group's standard setting. Each crystal was relaxed beforehand in r²SCAN+rVV10 in VASP. The learned potential PET-MAD ranked its faces and endings, and with D3 chose the arrangement, and but for magnetic metals and some other magnets set the film's thinning and inner displacements and each slab's far face, which DFT holds as they are. r²SCAN+rVV10 in our DFT code (PAW, 480 eV, dipole correction) relaxed up to 6 Å on each side of the interface, and the same atoms of each slab alone, for up to three pairs of endings. The values are those of the pair with the highest work of separation less the cost of its two cuts, which is the potential's less what the bare slabs gain in DFT. Band edges are those of the unstrained bulk crystals in HSE06, plus any spin–orbit shift from r²SCAN in VASP, lined up by the atoms' potentials in each slab's middle, and followed to the interface along any field there.", "check_against_measurements": {"summary": "The valence offsets were compared with published measurements on 103 pairs, whatever face was measured, and the conduction offsets on 40, many of them derived from measured gaps. They were 0.91 and 0.93 eV off (root mean square). Half of the valence offsets were within 0.38 eV, but 19 missed by over 1 eV, and the worst by 3.9 eV. Sorted afterwards, those with a face that is said to be made neutral by a partly filled plane, or with a warning of a field, did no better than predicting no change, and those with a gap of over 6 eV were about 1.2 eV off. The work and the dipole are unchecked. About a fifth of the library was added after this comparison: most of its magnets, ordered alloys and semimetals, every crystal of over 24 atoms, and those with Pr, Nd or a noble gas.", "properties": {"valence offset": {"bar": "missed, with a mean error in a change of 0.92 eV, against a bar of 0.35 and 1.76 for predicting no change", "least_change_taken_as_resolved": "0.95 eV"}, "conduction offset": {"bar": "missed, with a mean error in a change of 0.70 eV, against a bar of 0.35 and 1.42 for predicting no change", "least_change_taken_as_resolved": "0.95 eV"}}}, "known_limit": "Our DFT code often warns that a k-mesh, which is shifted off Γ, lacks the crystal's symmetry. For 107 bulk crystals with that warning, the HSE06 gaps were within 0.1 eV of VASP's. Its effect on the slabs is untested.", "warnings": ["Nothing tests how far the two crystals would react in time, or whether this interface could be grown. Other faces, endings or oxygen contents can give very different values."], "caution": "Some of these results are doubtful; see the notes after them.", "substrate": {"formula": "Ag3PS4", "space_group": "Pmn2_1", "lattice_lengths_A": [7.557, 6.855, 6.489], "face": "(100)", "cells_in_the_ending": 1, "outer_planes_before_relaxing": "AgS, AgPS₂ at 1.7 Å", "on_the_relaxed_bare_face": "each element's outermost atom lies at a depth of 0.0 Å for S, 0.6 Å for Ag and 1.6 Å for P", "hse06_gap_eV": 2.3, "r2scan_rvv10_gap_without_spin_orbit_coupling_eV": 1.55, "spin_orbit_coupling_included": true, "bare_ionisation_energy_eV": 6.06, "bare_electron_affinity_eV": 3.77}, "film": {"formula": "SrSi6N8", "space_group": "Imm2", "lattice_lengths_A": [7.863, 9.268, 4.807], "face": "(100)", "cells_in_the_ending": 1, "outer_planes_before_relaxing": "N, Si₂N₂ at 0.8 Å, SrSi₂N₂ at 2.3 Å (the cut goes through a plane of Si₂N₃, and leaves it partly filled, with N)", "on_the_relaxed_bare_face": "each element's outermost atom lies at a depth of 0.0 Å for N, 0.8 Å for Si and 2.4 Å for Sr", "note": "The lattice lengths are the unstrained crystal's, and the bare levels the strained film's.", "hse06_gap_eV": 4.44, "r2scan_rvv10_gap_without_spin_orbit_coupling_eV": 3.67, "spin_orbit_coupling_included": true, "bare_ionisation_energy_eV": 7.46, "bare_electron_affinity_eV": 3.02}, "fit": "2 cells of SrSi₆N₈(100) on 2 of Ag₃PS₄(100), with [001] along [01-1], in 89.0 Å² and 246 atoms; the film is strained by +3.3% and −3.3% in the plane and +0.2% along its normal", "values": {"valence_offset_eV": -0.92, "conduction_offset_eV": 1.23, "work_of_separation_J_per_m2": 0.94, "shortest_distance_across_A": 2.11, "interface_dipole_eV": 0.48, "alignment": "straddling (type I), with the lower conduction edge in Ag₃PS₄ and the higher valence edge in Ag₃PS₄"}, "standard_errors": {}, "definitions": {"valence_offset_eV": "The film's valence edge less the substrate's.", "conduction_offset_eV": "The film's conduction edge less the substrate's.", "work_of_separation_J_per_m2": "The energy to part the interface into two relaxed slabs, with the film still strained.", "shortest_distance_across_A": "The shortest distance between an atom of the substrate and one of the film.", "interface_dipole_eV": "How far joining raises the film's levels against the substrate's, from where a common vacuum level puts them."}, "search": ["the learned potential PET-MAD, with D3's dispersion, relaxed 32 placings, and has a work of separation of 0.99 J/m² for this one", "Ag₃PS₄ ends, before relaxing and in one cell of its face, in AgS, AgPS₂ at 1.7 Å", "SrSi₆N₈ ends, before relaxing and in one cell of its face, in N, Si₂N₂ at 0.8 Å, SrSi₂N₂ at 2.3 Å (the cut goes through a plane of Si₂N₃, and leaves it partly filled, with N)"], "other_endings": [], "bonding": "shortest distance across 2.11 Å (N–Ag, the film's atom first); contacts within 1.17 times their covalent radii and 0.7 Å of both atoms' shortest: N–Ag 4.5 per nm² at 2.11–2.33 Å, Si–S 2.2 per nm² at 2.20 Å, Si–Ag 1.1 per nm² at 2.74 Å", "structure": {"cell_A": [[6.489, 6.855, 0.0], [-6.489, 6.855, 0.0], [0.0, 0.0, 57.6]], "symbols": "Ag S Ag P S S S Ag Ag S Ag P S S S Ag Ag S Ag P S S S Ag Ag S Ag P S S S Ag Ag S Ag P S S S Ag Ag S Ag P S S S Ag Ag S Ag P S S S Ag Ag S Ag P S S S Ag Ag S Ag P S S S Ag Ag S Ag P S S S Ag Ag S Ag P S S S Ag Ag S Ag P S S S Ag N Si Si N N Sr Si Si N N N N Si Si N N Si Si N N Sr Si Si N N N N Si Si N N Si Si N N Sr Si Si N N N N Si Si N N Si Si N N Sr Si Si N N N N Si Si N N Si Si N N Sr Si Si N N N N Si Si N N Si Si N N Sr Si Si N N N N Si Si N N Si Si N N Sr Si Si N N N N Si Si N N Si Si N N Sr Si Si N N N N Si Si N N Si Si N N Sr Si Si N N N N Si Si N N Si Si N N Sr Si Si N N N N Si Si N", "substrate_atoms": 96, "positions_from_the_learned_potential_A": [[-3.85, 9.34, 7.87], [2.31, 4.72, 7.25], [-0.2, 7.41, 9.55], [3.24, 5.5, 8.88], [-4.1, 7.39, 9.13], [-1.23, 12.29, 8.59], [2.69, 4.56, 10.66], [-2.94, 8.98, 10.72], [0.14, 4.88, 10.83], [-0.5, 9.26, 11.14], [3.22, 5.85, 12.79], [0.17, 1.34, 12.79], [5.79, 6.33, 12.79], [-4.28, 8.18, 12.79], [-0.47, 9.22, 14.47], [0.34, 4.81, 14.48], [-2.91, 8.9, 14.89], [2.78, 4.49, 14.9], [-0.02, 7.86, 16.57], [3.41, 5.52, 16.57], [-3.94, 7.38, 16.57], [-1.04, 12.39, 16.57], [2.78, 4.49, 18.25], [-2.91, 8.9, 18.26], [0.34, 4.81, 18.66], [-0.47, 9.22, 18.68], [3.22, 5.85, 20.35], [0.17, 1.34, 20.35], [5.79, 6.33, 20.35], [-4.28, 8.18, 20.35], [-0.47, 9.22, 22.03], [0.34, 4.81, 22.04], [-2.91, 8.9, 22.44], [2.78, 4.49, 22.46], [-0.11, 7.82, 24.11], [3.39, 5.53, 24.12], [-3.93, 7.37, 24.15], [-1.06, 12.51, 24.11], [2.73, 4.5, 25.82], [-3.13, 8.66, 26.19], [0.42, 5.2, 26.35], [-0.74, 9.56, 25.87], [2.94, 6.56, 27.35], [0.08, 1.04, 28.08], [5.3, 6.34, 28.27], [-4.55, 7.05, 27.77], [-0.94, 9.79, 29.11], [0.57, 5.88, 29.22], [2.64, 9.34, 7.87], [-4.18, 4.72, 7.25], [-0.2, 0.55, 9.55], [-3.25, 5.5, 8.88], [2.39, 7.39, 9.13], [-1.23, 5.43, 8.59], [-3.8, 4.56, 10.66], [3.55, 8.98, 10.72], [0.14, 11.74, 10.83], [-0.5, 2.41, 11.14], [-3.27, 5.85, 12.79], [0.17, 8.19, 12.79], [-0.7, 6.33, 12.79], [2.21, 8.18, 12.79], [-0.47, 2.36, 14.47], [0.34, 11.66, 14.48], [3.58, 8.9, 14.89], [-3.71, 4.49, 14.9], [-0.02, 1.0, 16.57], [-3.08, 5.52, 16.57], [2.55, 7.38, 16.57], [-1.04, 5.53, 16.57], [-3.71, 4.49, 18.25], [3.58, 8.9, 18.26], [0.34, 11.66, 18.66], [-0.47, 2.36, 18.68], [-3.27, 5.85, 20.35], [0.17, 8.19, 20.35], [-0.7, 6.33, 20.35], [2.21, 8.18, 20.35], [-0.47, 2.36, 22.03], [0.34, 11.66, 22.04], [3.58, 8.9, 22.44], [-3.71, 4.49, 22.46], [-0.08, 1.16, 24.28], [-3.07, 5.5, 24.15], [2.48, 7.38, 24.12], [-1.02, 5.46, 24.14], [-3.75, 4.38, 25.75], [3.86, 8.88, 25.54], [0.19, 11.99, 26.34], [-0.35, 2.41, 26.57], [-2.46, 4.29, 27.92], [-0.06, 8.67, 27.57], [-0.96, 6.81, 27.59], [1.96, 8.8, 27.67], [0.59, 2.17, 29.75], [-4.84, 5.29, 29.43], [1.21, 7.89, 50.35], [-2.53, 5.8, 49.54], [-0.7, 3.93, 49.56], [-2.14, 7.39, 49.52], [0.85, 4.46, 49.55], [-4.93, 8.05, 47.86], [0.77, 5.52, 48.23], [-1.02, 7.36, 48.23], [2.28, 6.38, 48.16], [-0.21, 8.9, 48.13], [0.73, 4.62, 46.7], [-1.87, 7.3, 46.68], [-0.68, 3.62, 46.54], [-2.75, 5.81, 46.52], [-3.52, 9.69, 46.52], [1.3, 7.92, 45.87], [2.12, 4.13, 45.81], [-2.31, 8.74, 45.8], [3.05, 5.6, 45.66], [-0.9, 9.73, 45.63], [-0.15, 6.39, 44.2], [-4.13, 7.27, 44.2], [0.74, 2.21, 44.2], [-2.62, 8.12, 44.2], [1.54, 3.74, 44.2], [-0.89, 9.73, 42.76], [3.02, 5.61, 42.76], [-2.31, 8.77, 42.59], [2.14, 4.11, 42.59], [1.33, 7.95, 42.56], [-3.54, 9.67, 41.89], [-2.73, 5.82, 41.87], [-0.69, 3.62, 41.86], [-1.84, 7.32, 41.71], [0.73, 4.59, 41.69], [-5.01, 8.1, 40.25], [0.74, 5.56, 40.25], [-0.88, 7.35, 40.26], [2.24, 6.41, 40.26], [-0.08, 8.88, 40.26], [0.73, 4.59, 38.82], [-1.84, 7.32, 38.82], [-0.69, 3.62, 38.65], [-2.73, 5.83, 38.65], [-3.54, 9.66, 38.62], [1.32, 7.96, 37.95], [2.14, 4.11, 37.93], [-2.31, 8.76, 37.92], [3.02, 5.61, 37.77], [-0.89, 9.73, 37.74], [-0.15, 6.39, 36.31], [-4.13, 7.27, 36.31], [0.74, 2.21, 36.32], [-2.62, 8.12, 36.32], [1.54, 3.74, 36.32], [-0.93, 9.75, 34.88], [3.02, 5.62, 34.89], [-2.33, 8.76, 34.71], [2.1, 4.14, 34.71], [1.24, 7.94, 34.58], [-3.55, 9.71, 33.99], [-2.73, 5.81, 33.99], [-0.68, 3.64, 33.98], [-1.91, 7.33, 33.8], [0.71, 4.65, 33.85], [-4.91, 8.0, 32.61], [0.71, 5.63, 32.38], [-1.0, 7.4, 32.28], [2.32, 6.33, 32.42], [-0.32, 9.02, 32.33], [0.72, 4.65, 31.01], [-2.02, 7.25, 30.93], [-0.62, 3.66, 30.81], [-2.53, 5.7, 30.91], [1.15, 7.84, 30.39], [-2.03, 4.46, 50.35], [0.72, 9.23, 49.54], [2.55, 7.36, 49.56], [1.11, 10.82, 49.52], [4.09, 7.88, 49.55], [-1.68, 11.47, 47.86], [4.02, 8.94, 48.23], [2.23, 10.79, 48.23], [-0.97, 2.95, 48.16], [-3.45, 5.47, 48.13], [3.97, 8.05, 46.7], [1.37, 10.73, 46.68], [2.57, 7.05, 46.54], [0.49, 9.23, 46.52], [-0.28, 13.12, 46.52], [-1.94, 4.49, 45.87], [5.36, 7.56, 45.81], [0.94, 12.17, 45.8], [-0.2, 2.18, 45.66], [-4.15, 6.31, 45.63], [3.1, 9.82, 44.2], [-0.88, 10.7, 44.2], [3.99, 5.64, 44.2], [0.62, 11.55, 44.2], [4.79, 7.17, 44.2], [-4.13, 6.3, 42.76], [-0.22, 2.18, 42.76], [0.93, 12.19, 42.59], [5.38, 7.54, 42.59], [-1.92, 4.52, 42.56], [-0.3, 13.1, 41.89], [0.52, 9.25, 41.87], [2.56, 7.05, 41.86], [1.4, 10.75, 41.71], [3.98, 8.02, 41.69], [-1.77, 11.53, 40.25], [3.98, 8.99, 40.25], [2.36, 10.78, 40.26], [-1.0, 2.98, 40.26], [-3.32, 5.46, 40.26], [3.98, 8.01, 38.82], [1.4, 10.75, 38.82], [2.55, 7.05, 38.65], [0.51, 9.25, 38.65], [-0.3, 13.09, 38.62], [-1.92, 4.53, 37.95], [5.38, 7.54, 37.93], [0.94, 12.19, 37.92], [-0.22, 2.18, 37.77], [-4.13, 6.3, 37.74], [3.1, 9.82, 36.31], [-0.88, 10.7, 36.31], [3.99, 5.64, 36.32], [0.62, 11.55, 36.32], [4.79, 7.17, 36.32], [-4.15, 6.31, 34.87], [-0.2, 2.18, 34.87], [0.94, 12.17, 34.71], [5.37, 7.56, 34.72], [-1.93, 4.51, 34.68], [-0.28, 13.12, 33.99], [0.44, 9.26, 33.93], [2.56, 7.07, 34.0], [1.37, 10.73, 33.82], [3.96, 8.07, 33.87], [-1.8, 11.52, 32.66], [4.04, 8.96, 32.34], [2.3, 10.71, 32.33], [-0.97, 2.98, 32.38], [-3.35, 5.38, 32.39], [4.07, 7.93, 31.01], [1.26, 10.78, 30.98], [2.54, 7.39, 31.08], [0.45, 9.31, 30.75], [-2.0, 4.34, 30.07]], "relaxed_positions_A": [[-3.85, 9.34, 7.87], [2.31, 4.72, 7.25], [-0.2, 7.41, 9.55], [3.24, 5.5, 8.88], [-4.1, 7.39, 9.13], [-1.23, 12.29, 8.59], [2.69, 4.56, 10.66], [-2.94, 8.98, 10.72], [0.14, 4.88, 10.83], [-0.5, 9.26, 11.14], [3.22, 5.85, 12.79], [0.17, 1.34, 12.79], [5.79, 6.33, 12.79], [-4.28, 8.18, 12.79], [-0.47, 9.22, 14.47], [0.34, 4.81, 14.48], [-2.91, 8.9, 14.89], [2.78, 4.49, 14.9], [-0.02, 7.86, 16.57], [3.41, 5.52, 16.57], [-3.94, 7.38, 16.57], [-1.04, 12.39, 16.57], [2.78, 4.49, 18.25], [-2.91, 8.9, 18.26], [0.34, 4.81, 18.66], [-0.47, 9.22, 18.68], [3.22, 5.85, 20.35], [0.17, 1.34, 20.35], [5.79, 6.33, 20.35], [-4.28, 8.18, 20.35], [-0.47, 9.22, 22.03], [0.34, 4.81, 22.04], [-2.91, 8.9, 22.44], [2.78, 4.49, 22.46], [-0.08, 7.81, 24.13], [3.39, 5.52, 24.13], [-3.92, 7.37, 24.16], [-1.07, 12.52, 24.1], [2.75, 4.5, 25.83], [-3.13, 8.67, 26.23], [0.43, 5.1, 26.42], [-0.74, 9.57, 25.86], [2.94, 6.57, 27.35], [0.08, 1.04, 28.08], [5.31, 6.31, 28.26], [-4.54, 7.07, 27.77], [-0.95, 9.78, 29.11], [0.56, 5.93, 29.23], [2.64, 9.34, 7.87], [-4.18, 4.72, 7.25], [-0.2, 0.55, 9.55], [-3.25, 5.5, 8.88], [2.39, 7.39, 9.13], [-1.23, 5.43, 8.59], [-3.8, 4.56, 10.66], [3.55, 8.98, 10.72], [0.14, 11.74, 10.83], [-0.5, 2.41, 11.14], [-3.27, 5.85, 12.79], [0.17, 8.19, 12.79], [-0.7, 6.33, 12.79], [2.21, 8.18, 12.79], [-0.47, 2.36, 14.47], [0.34, 11.66, 14.48], [3.58, 8.9, 14.89], [-3.71, 4.49, 14.9], [-0.02, 1.0, 16.57], [-3.08, 5.52, 16.57], [2.55, 7.38, 16.57], [-1.04, 5.53, 16.57], [-3.71, 4.49, 18.25], [3.58, 8.9, 18.26], [0.34, 11.66, 18.66], [-0.47, 2.36, 18.68], [-3.27, 5.85, 20.35], [0.17, 8.19, 20.35], [-0.7, 6.33, 20.35], [2.21, 8.18, 20.35], [-0.47, 2.36, 22.03], [0.34, 11.66, 22.04], [3.58, 8.9, 22.44], [-3.71, 4.49, 22.46], [-0.06, 1.17, 24.28], [-3.06, 5.49, 24.15], [2.49, 7.38, 24.13], [-1.01, 5.45, 24.17], [-3.75, 4.38, 25.75], [3.86, 8.88, 25.55], [0.21, 11.96, 26.34], [-0.35, 2.39, 26.55], [-2.5, 4.31, 27.95], [-0.05, 8.68, 27.55], [-0.93, 6.81, 27.56], [1.97, 8.82, 27.67], [0.61, 2.2, 29.73], [-4.87, 5.32, 29.45], [1.21, 7.89, 50.35], [-2.53, 5.8, 49.54], [-0.7, 3.93, 49.56], [-2.14, 7.39, 49.52], [0.85, 4.46, 49.55], [-4.93, 8.05, 47.86], [0.77, 5.52, 48.23], [-1.02, 7.36, 48.23], [2.27, 6.38, 48.16], [-0.21, 8.9, 48.12], [0.73, 4.62, 46.7], [-1.88, 7.3, 46.68], [-0.68, 3.62, 46.54], [-2.75, 5.81, 46.52], [-3.52, 9.69, 46.52], [1.3, 7.92, 45.87], [2.12, 4.13, 45.81], [-2.31, 8.74, 45.79], [3.05, 5.6, 45.66], [-0.91, 9.73, 45.62], [-0.15, 6.39, 44.19], [-4.13, 7.27, 44.19], [0.74, 2.21, 44.2], [-2.63, 8.12, 44.2], [1.54, 3.74, 44.2], [-0.89, 9.73, 42.76], [3.02, 5.61, 42.76], [-2.32, 8.77, 42.59], [2.13, 4.11, 42.59], [1.32, 7.95, 42.56], [-3.55, 9.67, 41.89], [-2.73, 5.82, 41.87], [-0.69, 3.62, 41.86], [-1.85, 7.32, 41.71], [0.73, 4.59, 41.68], [-5.02, 8.1, 40.25], [0.74, 5.56, 40.25], [-0.88, 7.35, 40.26], [2.24, 6.41, 40.26], [-0.08, 8.88, 40.26], [0.73, 4.59, 38.82], [-1.85, 7.32, 38.82], [-0.69, 3.62, 38.65], [-2.73, 5.83, 38.64], [-3.54, 9.66, 38.62], [1.32, 7.96, 37.95], [2.14, 4.11, 37.93], [-2.31, 8.76, 37.92], [3.02, 5.61, 37.77], [-0.89, 9.73, 37.74], [-0.15, 6.39, 36.31], [-4.13, 7.27, 36.31], [0.74, 2.21, 36.32], [-2.63, 8.12, 36.31], [1.54, 3.74, 36.32], [-0.93, 9.76, 34.87], [3.02, 5.62, 34.89], [-2.34, 8.76, 34.7], [2.1, 4.15, 34.7], [1.25, 7.94, 34.61], [-3.55, 9.71, 33.98], [-2.74, 5.81, 33.99], [-0.69, 3.64, 33.98], [-1.91, 7.33, 33.8], [0.7, 4.66, 33.84], [-4.9, 8.0, 32.57], [0.7, 5.64, 32.37], [-1.0, 7.39, 32.27], [2.29, 6.36, 32.43], [-0.31, 9.01, 32.33], [0.73, 4.65, 31.0], [-2.05, 7.26, 30.94], [-0.62, 3.68, 30.8], [-2.57, 5.72, 30.89], [1.18, 7.86, 30.37], [-2.04, 4.46, 50.35], [0.72, 9.23, 49.54], [2.54, 7.36, 49.56], [1.11, 10.82, 49.52], [4.09, 7.88, 49.55], [-1.69, 11.47, 47.86], [4.01, 8.94, 48.23], [2.23, 10.79, 48.23], [-0.97, 2.95, 48.16], [-3.46, 5.47, 48.12], [3.97, 8.05, 46.7], [1.37, 10.73, 46.68], [2.57, 7.05, 46.54], [0.49, 9.23, 46.52], [-0.28, 13.12, 46.52], [-1.95, 4.49, 45.87], [5.36, 7.56, 45.81], [0.94, 12.17, 45.79], [-0.2, 2.18, 45.66], [-4.15, 6.31, 45.62], [3.09, 9.82, 44.19], [-0.89, 10.7, 44.19], [3.98, 5.64, 44.2], [0.62, 11.55, 44.2], [4.78, 7.17, 44.2], [-4.14, 6.3, 42.76], [-0.23, 2.18, 42.76], [0.93, 12.19, 42.59], [5.38, 7.54, 42.59], [-1.92, 4.52, 42.56], [-0.3, 13.1, 41.89], [0.51, 9.25, 41.87], [2.55, 7.05, 41.86], [1.4, 10.75, 41.71], [3.97, 8.02, 41.68], [-1.77, 11.53, 40.25], [3.98, 8.99, 40.25], [2.36, 10.78, 40.26], [-1.01, 2.98, 40.26], [-3.33, 5.46, 40.26], [3.97, 8.01, 38.82], [1.4, 10.75, 38.82], [2.55, 7.05, 38.65], [0.51, 9.25, 38.64], [-0.3, 13.09, 38.62], [-1.92, 4.53, 37.95], [5.38, 7.54, 37.93], [0.93, 12.19, 37.92], [-0.22, 2.18, 37.77], [-4.14, 6.3, 37.74], [3.09, 9.82, 36.31], [-0.89, 10.7, 36.31], [3.98, 5.64, 36.32], [0.62, 11.55, 36.31], [4.78, 7.17, 36.32], [-4.16, 6.31, 34.87], [-0.2, 2.19, 34.87], [0.93, 12.17, 34.7], [5.37, 7.57, 34.71], [-1.94, 4.52, 34.71], [-0.29, 13.12, 33.99], [0.44, 9.26, 33.93], [2.55, 7.08, 34.01], [1.36, 10.73, 33.82], [3.96, 8.08, 33.87], [-1.79, 11.52, 32.65], [4.03, 8.97, 32.33], [2.31, 10.71, 32.34], [-0.98, 3.0, 32.38], [-3.35, 5.38, 32.4], [4.1, 7.91, 31.01], [1.25, 10.79, 30.99], [2.56, 7.38, 31.08], [0.45, 9.32, 30.75], [-2.0, 4.36, 30.08]], "largest_force_eV_per_A": 0.046}, "notes_on_the_results": {"warnings": ["SrSi₆N₈'s bare levels, and so the dipole, are those of its partly filled plane, and may be far from a real surface's. So may the line-up, where the crystals hardly bond.", "The joined cell has rearranged, moving an atom of Ag in Ag₃PS₄ by 1.7 Å, and another search could end elsewhere.", "The crystals have begun to react or mix, and the values include that. These atoms have lost at least half of their shortest bonds to their own crystal, and are bonded to the other: 1 Ag of Ag₃PS₄ (from S to N)."]}, "run_times": ["structure search with the learned potential PET-MAD and D3 (246 atoms): 1,126 s on 16 vCPUs (AMD EPYC).", "r²SCAN+rVV10 potentials and edges of a bulk crystal in our DFT code, 2 runs (15 to 16 atoms): 15 to 18 s each on 16 vCPUs (Intel Xeon).", "HSE06 band edges of a bulk crystal in our DFT code, 2 runs (15 to 16 atoms): 8 to 12 s each on 16 vCPUs (AMD EPYC).", "r²SCAN+rVV10 relaxation of a slab in our DFT code, 3 runs (96 to 246 atoms): 193 to 672 s each on 16 vCPUs (Intel Xeon).", "r²SCAN+rVV10 single point of a slab in our DFT code, 3 runs (96 to 246 atoms): 67 to 408 s each on 16 vCPUs (Intel Xeon)."]}